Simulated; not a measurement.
{"formula": "In4P6N12S", "space_group": "Cm", "property": "Seebeck coefficient against doping and temperature", "of": {"carriers": "holes"}, "method": {"name": "Boltzmann equation at a constant relaxation time, on HSE06's bands with spin–orbit coupling, as our own script fitted them to its levels and r²SCAN's", "program": "The DFT code and BoltzTraP2 26.3.1", "known_error": "In our tests on 16 doped crystals with gaps under 1 eV in r²SCAN, it missed 66 measured coefficients by 20 μV/K in the median, and nine in ten by under 70."}, "notes": ["BoltzTraP2 interpolated the bands from 175 k-points that symmetry leaves distinct, and misses further points near the edges by about 1 meV.", "Each mass is that of one parabolic band with as many holes and the same conductivity or Seebeck coefficient.", "The values without an axis are for grains of all orientations side by side. In so low a symmetry the axes are the conductivity's principal ones, which are found anew at each doping and temperature.", "While one sign of carrier conducts, the coefficient depends on how the relaxation time changes with energy, and not on its length. The second set of values has scattering in proportion to the density of states, which in doped crystals missed measurements by more, nearly always falling short, and sometimes had the wrong sign.", "The highest power factor is sought among the dopings of 10¹⁷ to 10²¹ per cm³ that give the coefficient the carriers' own sign, and leave the Fermi level within 0.5 eV of the gap.", "Doping only moves the Fermi level in the static crystal's bands, which is crude at 10²¹ per cm³. Phonon drag and polarons are left out, and whether the crystal can be so doped or so heated isn't calculated."], "values": {"net_doping_per_cm3": [1e+18, 1e+19, 1e+20, 1e+21], "seebeck_coefficient_microvolt_per_K": {"300 K": [621, 423, 233, 76], "600 K": [700, 502, 304, 112], "900 K": [724, 528, 330, 127]}, "seebeck_coefficient_with_scattering_by_density_of_states_microvolt_per_K": {"300 K": [548, 351, 165, 36], "600 K": [645, 447, 252, 76], "900 K": [685, 491, 294, 101]}, "seebeck_coefficient_by_axis_microvolt_per_K": {"best conducting": {"300 K": [630, 432, 242, 83], "600 K": [707, 509, 312, 117], "900 K": [729, 532, 334, 130]}, "second": {"300 K": [610, 413, 221, 68], "600 K": [691, 492, 296, 106], "900 K": [717, 522, 324, 123]}, "third": {"300 K": [608, 410, 219, 61], "600 K": [686, 488, 291, 102], "900 K": [710, 519, 320, 120]}}, "conductivity_over_relaxation_time_1e18_per_ohm_m_s": {"300 K": [0.016, 0.16, 1.5, 11], "600 K": [0.011, 0.11, 1.1, 8.6], "900 K": [0.0083, 0.083, 0.81, 6.7]}, "conductivity_over_relaxation_time_by_axis_1e18_per_ohm_m_s": {"best conducting": {"300 K": [0.026, 0.26, 2.5, 21], "600 K": [0.02, 0.2, 1.9, 16], "900 K": [0.015, 0.15, 1.5, 12]}, "second": {"300 K": [0.014, 0.14, 1.3, 8.6], "600 K": [0.0093, 0.092, 0.89, 6.7], "900 K": [0.0067, 0.067, 0.65, 5.2]}, "third": {"300 K": [0.0069, 0.068, 0.64, 4.0], "600 K": [0.0044, 0.043, 0.42, 3.0], "900 K": [0.0031, 0.031, 0.3, 2.3]}}, "undoped_seebeck_coefficient_microvolt_per_K": {"900 K": -89}, "undoped_seebeck_coefficient_with_scattering_by_density_of_states_microvolt_per_K": {"900 K": -250}, "undoped_seebeck_coefficient_by_axis_microvolt_per_K": {"best conducting": {"900 K": -6}, "second": {"900 K": 154}, "third": {"900 K": -543}}, "undoped_conductivity_over_relaxation_time_1e18_per_ohm_m_s": {"900 K": 0.00064}, "undoped_conductivity_over_relaxation_time_by_axis_1e18_per_ohm_m_s": {"best conducting": {"900 K": 0.00094}, "second": {"900 K": 0.00051}, "third": {"900 K": 0.00045}}, "undoped_carriers_of_each_sign_per_cm3": {"900 K": 3.5e+16}, "fermi_level_below_the_valence_band_top_eV": {"300 K": [-0.12, -0.06, 0.0, 0.1], "600 K": [-0.31, -0.19, -0.07, 0.08], "900 K": [-0.52, -0.34, -0.16, 0.05]}, "conductivity_mass_in_electron_masses": {"300 K": [1.8, 1.8, 1.9, 2.5], "600 K": [2.5, 2.5, 2.6, 3.3], "900 K": [3.4, 3.4, 3.5, 4.2]}, "seebeck_mass_in_electron_masses": {"300 K": [2.7, 2.7, 2.7, 2.6], "600 K": [2.5, 2.5, 2.5, 2.1], "900 K": [2.0, 2.0, 2.0, 1.6]}, "highest_power_factor_over_relaxation_time_1e10_W_per_m_K2_s": {"300 K": 9.5, "600 K": 14, "900 K": 13}, "doping_at_that_power_factor_per_cm3": {"300 K": 3e+20, "600 K": 4e+20, "900 K": 5e+20}, "seebeck_coefficient_at_that_power_factor_microvolt_per_K": {"300 K": 154, "600 K": 186, "900 K": 196}, "gap_of_these_bands_eV": 1.52}, "structure": {"cell": {"a": 8.761, "b": 11.807, "c": 7.432, "beta": 126.12}, "sites": [["In", "2a", 0, 0, 0], ["In", "2a", 0.2302, 0, 0.534], ["In", "4b", 0.2799, 0.3238, 0.2581], ["P", "4b", 0.0848, 0.3749, 0.4992], ["P", "4b", 0.3357, 0.1283, -0.0034], ["P", "4b", 0.4539, 0.2558, 0.7496], ["N", "2a", 0.2679, 0, 0.9666], ["N", "2a", 0.5191, 0, 0.5138], ["N", "4b", 0.0229, 0.337, 0.249], ["N", "4b", 0.1683, 0.211, 0.9675], ["N", "4b", 0.3134, 0.3643, 0.6621], ["N", "4b", 0.379, 0.1533, 0.8181], ["N", "4b", 0.4609, 0.2173, 0.5388], ["S", "2a", 0.7154, 0, 0.0677]], "relaxed_in": "r²SCAN", "starting_structure": "a guess, made by putting other elements into another crystal's structure, and relaxing or resizing it with learned potentials"}, "ground_state": {"method": "r²SCAN", "program": "dft", "energy_above_hull_meV_per_atom": 80, "magnetic_order": "none"}, "notes_on_the_results": {"notes": ["The bands are r²SCAN's, corrected by a fit to HSE06's own levels at 38 k-points. Near the edges the fit misses a point that is left out of it by about 2 meV, on average.", "The bands have a gap of 1.52 eV, against a gap of 1.00 eV in r²SCAN with spin–orbit coupling.", "Within 0.3 eV of their top, the valence bands have maxima at a point near k = (0.45, 0.98, −0.18) (2 valleys). Here k is in the reciprocal axes of the conventional cell. Valleys with a barrier of under 15 meV between them count as one.", "The undoped values hang on the gap, and the coefficient above all on the assumption that electrons and holes have the same relaxation time. At 900 K they hold only for a perfect crystal, since a real one's defects can outnumber so few carriers. At 300 and 600 K the gap is too wide for the sums to give them.", "The remaining notes are on the crystal's structure and ground state.", "At its size, the gap in r²SCAN is typically 20 to 40% too narrow, by our tests, and can be under half the real one."]}, "run_times": {"this_property": ["r²SCAN+SOC single point with band energies, 5 runs (23 atoms, 3×3×3 k-mesh): from 25 s (bands at 8 k-points) to 84 s (bands at 78 k-points) on 16 vCPUs (AMD EPYC), summing to 4.5 min.", "Gaussian-process model of a hybrid's correction to the bands, 3 runs: 1 s each on 4 vCPUs (AMD EPYC), summing to 3 s.", "HSE06+SOC single point with band energies, 3 runs (23 atoms, 16 k-points, light settings): from 1.8 min (bands at 9 k-points) to 2.2 min (bands at 12 k-points) on 32 vCPUs (AMD EPYC), summing to 6.0 min.", "BoltzTraP2, band interpolation and Boltzmann transport (23 atoms, 8 bands, 175 irreducible k-points): 4 s on 4 vCPUs (AMD EPYC).", "BoltzTraP2, band interpolation and search for valleys (23 atoms, 8 bands, 175 irreducible k-points): 2 s on 4 vCPUs (AMD EPYC).", "Together these used 4.4 vCPU-hours."]}}